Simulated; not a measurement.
{"property": "local vibrational modes of a defect", "host": "wurtzite GaN", "formula": "GaN", "defect": "Si on a site of N", "symbol": "Si_N", "charge": "-1", "space_group_of_the_host": "P6_3mc", "series": ["Local modes of an atom on a site of N in wurtzite GaN", "Local modes of Si_N in wurtzite GaN, by charge", "Local modes of Si_N(-1) across hosts"], "method": "Every value is calculated by DFT, and not measured, in the plane-wave PAW program VASP 6.6.1, and is in the meta-GGA r²SCAN unless it's under another method's name. The cell has 72 sites, on the lattice of r²SCAN in our DFT code, with one mean-value k-point, a cutoff of 500 eV and the PAW files Ga_d_GW, N_GW_new and Si. Its charge has a uniform background, and its forces no correction for that. Each run began with a rough one in PBEsol, from neutral atoms, whose mismatch in charge can set off a BRMIX warning there. The form and spin that it starts from were the lowest at this charge in HSE06, in a search of many sites, shapes and spins in our DFT code, in which this charge is stable for some Fermi levels. That leaves out states whose carrier spreads into the host's bands. Such a search misses a lower form in about 4% of cases. r²SCAN relaxed that start, and moved the light atom (Si#1) by ±0.02 Å along three axes. The other force constants began as the perfect supercell's in r²SCAN, with guessed springs for new bonds. Those that a local mode needs were then calculated, by further moves along it, until at least 95% of it lay along calculated moves. That analysis is by our own code. To compare methods, the screened hybrid HSE06 and the GGAs PBEsol and RPBE were each set to relax the defect in that cell, and to move it there along the highest of those modes, up to three (only the highest of a degenerate set), allowing for a small change in their shape. All keep that one lattice. Each method's own would change its values. There is no dispersion term, spin–orbit coupling, temperature or zero-point expansion of the lattice.", "lab_check": "For modes of heavier atoms, r²SCAN passed a check against 45 measured lines in semiconductors, with none in an oxide. It found no mode for one. Its harmonic values of the rest were 2.0% off on average and 9% at worst, and its changes between defects in one host were 8% off, with the right sign in 269 of the 270 that were over 3%. HSE06 was about 2% off, and PBEsol and RPBE 3 to 4% too low. Over both H and heavier atoms, 45 isotope shifts were 4.6% off. Most of the measured lines were read in abstracts, reviews and tables, and no mode in a gap of the host's bands was among them.", "known_error": "In 95 defects in oxides, nitrides and other crystals with wide gaps, a cell of about twice this size changed local modes by 0.5% on average and 2.6% at most, but for one that relaxed otherwise. A 2×2×2 k-mesh changed those of about 120 defects by 0.2% on average and 3% at most. Harder PAW files at 950 eV changed 115 defects' modes by 0.5% on average and 7% at most. Moving every atom changed three defects' by at most 0.2%. A mode near a band's edge can count as local in one cell and not in another, and one can be missed if it's weakly localised, above all in a gap, or if it lies mostly on a displaced neighbour. Under 1,000 cm⁻¹ HSE06's values, which come from its forces, are now and then rough. ", "definitions": "A local mode here lies outside the perfect crystal's phonon bands (over 1% above their top, or in a gap and 2.5% clear of them), and has at least 30% of its kinetic energy on the light atoms and their neighbours. The defect's other atoms may have modes of their own, which are given apart, and only where they were calculated and lie over 2% above the bands. The point group is that of the atoms within about 3 Å of the defect, to 0.05 Å. Modes that it makes degenerate are given as one, at their mean, since the cell's shape and its k-points can split them, and can lower the point group too. Wavenumbers are harmonic unless they're called anharmonic, and are for each element's commonest isotope. Whether a mode shows in infrared absorption or Raman scattering isn't calculated. A light atom's force constants and own wavenumbers are with every other atom held, along its three principal axes, and aren't lines of a spectrum. Its quartiles are those of the wavenumbers among which its kinetic energy along that axis is shared once all atoms move. Inside the host's bands these are rough, since they rest mostly on the perfect crystal's force constants, and are no sharp lines. A small v is a vacancy.", "structure_in_r²SCAN": {"shape": "One Si lies on a 4-fold site of N, with 4 Ga at 2.19 to 2.20 Å.", "point_group": "C3v", "atoms_Å": {"Si#1": "0.000 0.000 0.000", "Ga#2": "-1.790 -1.012 0.747", "Ga#3": "0.007 2.059 0.745", "Ga#4": "1.789 -1.018 0.747", "Ga#5": "0.008 0.001 -2.197"}, "largest_force_left_eV/Å": 0.004}, "electrons_in_r²SCAN": {"net_spin_μB": 0, "least_gap_within_one_spin_at_the_k_point_eV": 2.59, "energies_of_other_net_spins_above_it_unrelaxed_eV": {"2 μB": 2.69}}, "top_of_the_host's_phonon_bands_in_r²SCAN": "742 cm⁻¹, from the force constants of a perfect cell of 156 sites. Those lack the long-range field of the longest longitudinal optical waves, which may lie higher, or in a gap. Without that field a gap among the optical bands can also close, and a mode in it then isn't listed.", "local_modes": [{"r²SCAN_wavenumber_cm⁻¹": 517, "degeneracy": 2, "split_in_this_cell_into_cm⁻¹": [520, 515], "lies": "in the gap between the host's phonon bands, from 342 to 538 cm⁻¹", "shares_of_its_kinetic_energy": {"Si#1": 0.66, "Ga#2": 0.08, "Ga#4": 0.08, "Ga#3": 0.06}, "isotopes_in_r²SCAN": [{"change": "³⁰Si in place of ²⁸Si at Si#1", "wavenumber_cm⁻¹": 506, "shift_cm⁻¹": -11.8}], "by_method_cm⁻¹": {"r²SCAN": 520, "HSE06": 518, "PBEsol": 504, "RPBE": 513}, "methods'_range_as_%_of_their_mean": 3.1}, {"r²SCAN_wavenumber_cm⁻¹": 517, "degeneracy": 1, "lies": "in the gap between the host's phonon bands, from 342 to 538 cm⁻¹", "shares_of_its_kinetic_energy": {"Si#1": 0.55, "Ga#5": 0.11, "Ga#3": 0.05}, "moves_for_a_longest_of_1": {"Si#1": "0.09 0.26 0.96", "Ga#2": "0.02 0.01 -0.07", "Ga#3": "0.00 -0.16 -0.11", "Ga#4": "-0.07 0.03 -0.09", "Ga#5": "-0.01 -0.01 -0.29"}, "changes_of_bonds_with_those_moves": {"Si#1–Ga#2": -0.19, "Si#1–Ga#3": -0.76, "Si#1–Ga#4": -0.38, "Si#1–Ga#5": 1.25}, "direction_of_Si#1's_move": "16° from the c axis", "isotopes_in_r²SCAN": [{"change": "³⁰Si in place of ²⁸Si at Si#1", "wavenumber_cm⁻¹": 506, "shift_cm⁻¹": -10.5}], "by_method_cm⁻¹": {"r²SCAN": 517, "HSE06": 513, "PBEsol": 500, "RPBE": 508}, "methods'_range_as_%_of_their_mean": 3.3}], "light_atoms_in_r²SCAN": [{"atom": "Si#1", "neighbours_Å": {"Ga#2": 2.188, "Ga#3": 2.189, "Ga#4": 2.189, "Ga#5": 2.197}, "principal_axes": [{"axis": "-0.09 0.02 1.00", "force_constant_eV/Å²": 23.9, "own_wavenumber_cm⁻¹": 482, "quartiles_cm⁻¹": [520, 520, 520]}, {"axis": "0.93 0.35 0.08", "force_constant_eV/Å²": 23.1, "own_wavenumber_cm⁻¹": 474, "quartiles_cm⁻¹": [520, 520, 520]}, {"axis": "-0.35 0.94 -0.04", "force_constant_eV/Å²": 22.7, "own_wavenumber_cm⁻¹": 470, "quartiles_cm⁻¹": [520, 520, 520]}]}], "bonds_by_method_Å": {"mean from Si#1 to Ga#2, Ga#3, Ga#4 and Ga#5": {"r²SCAN": 2.191, "HSE06": 2.197, "PBEsol": 2.197, "RPBE": 2.194}}, "host_crystal": {"primitive_cell_Å": ["3.1839 0.0000 0.0000", "-1.5920 2.7574 0.0000", "0.0000 0.0000 5.1846"], "supercell_matrices": {"72 sites": [[-2, 1, 1], [2, -1, 1], [3, 3, 1]]}}, "run_times": ["r²SCAN relaxation, force constants and local modes, in VASP, in the small cell (72 atoms): 2,359 s on 16 vCPUs (AMD EPYC).", "HSE06 relaxation and displacements, in VASP, in the small cell (72 atoms): 2,368 s on 32 vCPUs (AMD EPYC).", "PBEsol relaxation and displacements, in VASP, in the small cell (72 atoms): 458 s on 16 vCPUs (AMD EPYC).", "RPBE relaxation and displacements, in VASP, in the small cell (72 atoms): 419 s on 16 vCPUs (AMD EPYC).", "r²SCAN single point at another spin, in VASP, in the small cell (72 atoms): 284 s on 16 vCPUs (AMD EPYC)."]}